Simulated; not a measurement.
{"property": "migration barrier, by several methods", "host": "ZrO2", "host_structure": "monoclinic", "defect": "vacancy of Zr", "charge": -4, "unpaired_electrons": 0, "definition": "One hop of an atom of Zr into the fully charged vacancy, over the second shortest distance between two sites of that element (in r²SCAN's perfect crystal, 3.44 Å), counted from the lower of its two ends. It had one elastic band, and no other path or form was sought, so it needn't be the barrier to long-range diffusion. That charge needn't be the stable one.", "in_every_method": "The structures are r²SCAN's, in fixed supercells on the host's r²SCAN lattice, and the other methods' values are at those. A method shares the doubts of those that it builds on. There is no zero-point, thermal or spin–orbit term, and the two functionals have no added dispersion term. The supercells have no spin polarisation. A charged cell has a uniform background, and no correction, which would nearly cancel in a barrier.", "check_against_measurements": "The measured barriers were in cubic halides, LiH, MgO and SrTiO₃, and all but one were under 1 eV, so they say little of other oxides, nitrides or higher charges, whose errors may be several times as large.", "methods": [{"method": "r²SCAN", "program": "dft", "how": "Plane-wave PAW DFT at 520 eV, in 240 sites. The structures were relaxed with Γ alone, and the value is from single points with one mean-value k-point.", "known_error": "It missed 18 measured barriers of vacancies in simple salts and oxides by 0.10 eV on average (at worst 0.34 too low).", "barrier_eV": 2.82, "energies_of_the_band's_images_as_relaxed_eV": [0.0, 0.69, 1.31, 1.24, 2.82, 1.0, 0.0]}, {"method": "HSE06", "program": "dft", "how": "r²SCAN's value, plus the change from r²SCAN to HSE06 in self-consistent single points, in 96 sites at 520 eV with 2×2×2 k-points.", "known_error": "It missed 18 measured barriers of vacancies in simple salts and oxides by 0.12 eV on average (at worst 0.38 too low).", "barrier_eV": 2.99}, {"method": "RPA+ on r²SCAN's orbitals", "program": "dft", "how": "r²SCAN's value, plus the change from r²SCAN to exact exchange with random-phase correlation and a local short-range correction, evaluated once on r²SCAN's orbitals. That is for the whole cell of 96 sites at 500 eV, without the cores' correlation, at the one k-point (½, ½, 0).", "known_error": "It missed 18 measured barriers of vacancies in simple salts and oxides by 0.09 eV on average (at worst 0.33 too low). Another k-point moved its change by up to 0.24 eV in a test with a small gap, and by 0.03 or less in four others.", "barrier_eV": 2.9, "each_run_with_its_scf": ["25.9 minutes on 32 vCPUs, with 25 GiB", "25.8 minutes on 32 vCPUs, with 25 GiB"]}, {"method": "RPA+ on HSE06's orbitals", "program": "dft", "how": "HSE06's value, plus the change from HSE06 to exact exchange with random-phase correlation and a local short-range correction, evaluated once on HSE06's orbitals. That is for the whole cell of 96 sites at 500 eV, without the cores' correlation, at the one k-point (½, ½, 0).", "known_error": "It missed 18 measured barriers of vacancies in simple salts and oxides by 0.09 eV on average (at worst 0.34 too low). Other k-points moved its change by up to 0.05 eV in five hops in Si and Ge.", "barrier_eV": 2.95, "each_run_with_its_scf": ["31.5 minutes on 32 vCPUs, with 36 GiB", "31.7 minutes on 32 vCPUs, with 36 GiB"]}, {"method": "CCSD(T) embedded in RPA+", "program": "dft", "how": "The value in RPA+ on HSE06's orbitals, plus the change when coupled cluster with singles, doubles and perturbative triples replaces it for 64 electrons on and around 1 Zr and 7 O, in the same cell and at the same k-point. It keeps about 8 to 11 virtual natural orbitals for each occupied one, with an MP2 correction for more. The rest of the crystal stays in RPA+.", "known_error": "It missed 18 measured barriers of vacancies in simple salts and oxides by 0.09 eV on average (at worst 0.34 too low). A larger region or more virtual orbitals moved it by up to 0.03 eV in five simple closed-shell hops.", "barrier_eV": 3.01, "each_run_with_its_scf_and_rpa": ["75.0 minutes on 32 vCPUs, with 39 GiB", "81.6 minutes on 32 vCPUs, with 39 GiB"]}], "warnings_in_those_runs": {"correlation_precision": "With these settings, the correlated method runs partly below double precision."}, "structures": {"about": "r²SCAN's places in the smaller cell, in Å, of the atoms near the change, at the minimum and then at the saddle, where like atoms are paired by nearness. A star marks CCSD(T)'s region.", "unit_cell_ang": [[5.154, 0.0, 0.0], [0.0, 5.226, 0.0], [-0.872, 0.0, 5.259]], "supercell_ang": [[-1.744, 0.0, 10.518], [9.436, 0.0, 5.259], [-0.872, 10.451, 5.259]], "atoms": ["Zr* 0.00 0.00 0.00 → 0.64 1.02 -1.61", "O* 1.13 1.55 -0.37 → 1.18 1.77 0.03", "O* -1.32 0.88 -1.47 → -1.30 1.08 -1.67", "O* 1.63 0.43 -3.28 → 1.65 0.38 -3.21", "O* 1.78 -1.11 0.27 → 1.95 -0.87 0.06", "O* -0.59 -1.57 -1.40 → -0.61 -1.46 -1.59", "O* -1.57 1.10 1.07 → -1.73 1.23 1.12", "O* 0.71 0.50 2.06 → 0.61 0.43 2.40", "O -1.08 -1.58 1.25 → -1.17 -1.70 1.24", "O 2.34 3.23 -2.33 → 2.20 3.01 -2.19", "O -0.83 0.97 -4.37 → -0.73 0.95 -4.33", "O -0.78 3.84 -1.34 → -0.70 3.77 -1.33", "Zr 2.79 2.56 -0.50 → 2.99 2.67 -0.29", "Zr -1.71 -0.39 -3.02 → -1.80 -0.49 -3.11"]}, "run_times": ["r²SCAN relaxation of the crystal, in the DFT code (12 atoms): 27 s on 16 vCPUs (AMD EPYC).", "r²SCAN relaxation, in the DFT code, 4 runs (95 to 239 atoms): 23 to 58 s each on 16 vCPUs (AMD EPYC).", "r²SCAN elastic band, in the DFT code, 2 runs (95 to 239 atoms): 73 to 167 s each on 32 vCPUs (AMD EPYC).", "r²SCAN single point, in the DFT code, 4 runs (95 to 239 atoms): 25 to 76 s each on 16 vCPUs (AMD EPYC, Intel Xeon).", "HSE06 single point, in the DFT code, 2 runs (95 atoms): 156 to 166 s each on 16 vCPUs (AMD EPYC).", "RPA+ single point on r²SCAN's orbitals, in the DFT code, 2 runs (95 atoms): 1,550 to 1,552 s each on 32 vCPUs (AMD EPYC).", "RPA+ single point on HSE06's orbitals, in the DFT code, 2 runs (95 atoms): 1,894 to 1,902 s each on 32 vCPUs (AMD EPYC).", "CCSD(T) within RPA+ single point on HSE06's orbitals, in the DFT code, 2 runs (95 atoms): 4,500 to 4,897 s each on 32 vCPUs (AMD EPYC)."]}